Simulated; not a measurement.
{"formula": "AgAu2F12", "space_group": "P-1", "property": "band gap", "method": {"name": "HSE06, without phonons or spin–orbit coupling, but for the values that name the coupling", "program": "dft", "known_error": "We have no test on such magnets, and in our tests on 44 magnetic insulators of 3d metals HSE06 missed the measured gap by 0.7 eV on average."}, "notes": ["Whether the gap is direct is judged in the zone of the magnetic cell, which is twice as large as the crystal's primitive cell and folds its bands.", "That is with the moments along c, and is only an estimate, since a magnet's band edges may be other states in the two methods.", "The remaining notes are on the crystal's structure and ground state.", "r²SCAN+rVV10 can choose the wrong magnetic order, or give one to a crystal that really has none."], "caution": "The crystal's structure or ground state is in some doubt; see the notes after the results.", "values": {"band_gap_eV": 2.44, "gap_type": "indirect, but nearly direct", "least_direct_gap_eV": 2.46, "band_gap_with_spin_orbit_eV": 2.43, "sizes_of_the_largest_moments_within_atomic_spheres_μB": {"Ag": 0.65}}, "structure": {"cell": {"a": 5.028, "b": 5.385, "c": 8.363, "alpha": 75.94, "beta": 90.12, "gamma": 68.28}, "sites": [["Ag", "1a", 0, 0, 0], ["Au", "2i", 0.2489, 0.5201, 0.742], ["F", "2i", 0.1484, 0.2532, 0.2817], ["F", "2i", 0.1872, 0.2826, 0.6279], ["F", "2i", 0.2078, 0.2806, 0.9515], ["F", "2i", 0.2981, 0.7523, 0.5477], ["F", "2i", 0.317, 0.755, 0.8698], ["F", "2i", 0.3465, 0.7084, 0.2247]], "relaxed_in": "r²SCAN+rVV10", "starting_structure": "a guess, made by putting other elements into another crystal's structure, and relaxing or resizing it with learned potentials"}, "ground_state": {"method": "r²SCAN+rVV10", "program": "dft", "energy_above_hull_meV_per_atom": 0, "band_gap_eV": 0.71, "band_gap_with_spin_orbit_eV": 0.7, "magnetic_order": "antiferromagnetic", "kind_of_order_is_decided_in_this_method": false}, "notes_on_the_results": {"notes": ["The gap with spin–orbit coupling is HSE06's, less the 0.01 eV that the coupling takes from the gap in r²SCAN+rVV10 on this structure.", "The remaining notes are on the crystal's structure and ground state.", "The magnetic order is undecided, since the lowest states are too close to rank with confidence.", "The gap depends on the order: in r²SCAN+rVV10 and on the same k-points, another state, with a net moment of 1.0 μB per formula unit, has a gap that is 0.06 eV narrower."]}, "run_times": {"this_property": ["HSE06 single point with band energies (30 atoms, 24 k-points, bands at 7 k-points, spin-polarised): 2.2 min on 16 vCPUs (AMD EPYC)."]}}